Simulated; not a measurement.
{"title": "Ordered monolayers of R–PO(OH)₂ (R = octadecyl) on bare Al(111)", "method": "Plane-wave PAW DFT in VASP 6.6.1, at 0 K with no vibrations. rev-vdW-DF2 relaxed the structures, and r²SCAN+rVV10, optB88-vdW and BEEF-vdW are single points on those. The three vdW-DFs use VASP's recommended PAW datasets at 500 eV, and r²SCAN+rVV10 harder ones at 600 eV. The single points have real-space projectors, a dipole correction and on a metal a finer mesh of k-points than the relaxations. Smearing is Gaussian, of 0.15 eV on a metal and otherwise 0.03, and energies are extrapolated to none. At each density, rigid molecules with extended chains were packed from random starts, the learned potential PET-MAD-S with D3 relaxed and varied the best of those, and DFT relaxed the lowest few. The free molecule is the lowest of up to four conformers, with its chain extended. A second search on the potential began from the lowest arrangements of the heads and their protons that it had found with ethyl tails.", "known_errors": "This kind of calculation missed our marks against measured monolayers, each of which was compared at its measured density, or else at the one with the lowest energy per molecule. For 33 layers the change of work function was off by 0.5 to 0.6 eV (69 to 87%, by the functional), mostly too negative, which is about as poor as guessing one value. Only 8 of those were measured from a clean face, and there rev-vdW-DF2 was off by 0.4 eV (56%). The tilts of 22 were off by 23° (109%), mostly too large. The thicknesses of 13 were off by 18%, and the densities of 18 by 19%, both mostly too small. The energies are unchecked. A second, harder search of 55 random layers found a packing over 0.1 eV lower for 3 of them, by up to 0.3 eV (16%). It moved their changes of work function, which depend strongly on the packing, by about 0.14 eV (12%) on average, and by up to 1.6 eV. Finer k-points moved 16 layers' energies by at most 0.02 eV (0.3% on average). The layer is a perfect crystal with at most three molecules in its cell, on a flat face. So small a cell can space the heads unevenly, which overstates a layer's crowding. A real layer has disordered chains, domains and pinholes, and may rebuild the face, as thiolates do on Cu, Ag and Au by binding adatoms. The search started from the stated form of the head, with acidic protons free to move, so another form may be lower. No barrier to forming the layer, or to its falling apart, was calculated. The energies leave out the entropy that a gas loses on binding, and any solvent, so they don't by themselves say which density forms. ", "face": {"name": "bare Al(111)", "made": "The slab was cut from the bulk crystal, with 4 atomic layers. The lowest 2 are held at the bulk's places. It keeps the lattice constants of r²SCAN+rVV10, and was relaxed again in each layer's own cell.", "known_error": "This slab is thin: in single points with six more planes, three layers bound 0.05 to 0.14 eV (3 to 4%) more weakly, and their changes of work function were up to 0.1 eV (8%) more negative."}, "molecule": {"formula": "C₁₈H₃₉O₃P", "smiles": "OP(=O)(O)CCCCCCCCCCCCCCCCCC", "R": "octadecyl"}, "equation": "R–PO(OH)₂ → RPO₃H* + ½ H₂", "notation": "* marks what is on the face, and a negative energy is downhill from the clean face and the gas. A tilt is from the face's normal, and the thickness runs from the clean face's highest atom to each molecule's highest, both other than H, and is averaged over the cell's molecules. The change of work function is that of the vacuum level over the face, against that under the slab.", "layers": [{"molecules_per_nm²": 4.84, "area_per_molecule_Å²": 20.7, "molecules_in_the_cell": 1, "k_points": "10×10", "energy_of_the_equation_per_molecule_eV": {"rev-vdW-DF2": -3.85, "r²SCAN+rVV10": -3.93, "optB88-vdW": -4.66, "BEEF-vdW": -3.08}, "energy_per_area_in_rev-vdW-DF2_eV_per_nm²": -18.6, "change_of_work_function_eV": {"rev-vdW-DF2": -2.1, "r²SCAN+rVV10": -2.23, "optB88-vdW": -2.05, "BEEF-vdW": -2.03}, "work_function_of_the_clean_slab_eV": {"rev-vdW-DF2": 4.32, "r²SCAN+rVV10": 4.21, "optB88-vdW": 4.26, "BEEF-vdW": 4.32}, "tilt_of_each_tail_degrees": [35], "thickness_Å": 22.0, "gauche_bonds_within_the_cell's_tails": 0, "each_molecule's_bonds_to_the_face_Å": ["O–Al 1.92, O–Al 2.00"], "packings_relaxed_with_the_potential": 236, "DFT's_other_packings_above_it_eV_per_molecule": [0.01, 0.04, 0.05]}, {"molecules_per_nm²": 4.15, "area_per_molecule_Å²": 24.1, "molecules_in_the_cell": 2, "k_points": "4×9", "energy_of_the_equation_per_molecule_eV": {"rev-vdW-DF2": -3.86, "r²SCAN+rVV10": -3.89, "optB88-vdW": -4.68, "BEEF-vdW": -3.1}, "energy_per_area_in_rev-vdW-DF2_eV_per_nm²": -16.0, "change_of_work_function_eV": {"rev-vdW-DF2": -1.74, "r²SCAN+rVV10": -1.85, "optB88-vdW": -1.71, "BEEF-vdW": -1.68}, "work_function_of_the_clean_slab_eV": {"rev-vdW-DF2": 4.25, "r²SCAN+rVV10": 4.15, "optB88-vdW": 4.21, "BEEF-vdW": 4.27}, "tilt_of_each_tail_degrees": [46, 46], "thickness_Å": 19.3, "gauche_bonds_within_the_cell's_tails": 0, "each_molecule's_bonds_to_the_face_Å": ["O–Al 1.89, O–Al 2.05", "O–Al 1.90, O–Al 2.01"], "packings_relaxed_with_the_potential": 239, "DFT's_other_packings_above_it_eV_per_molecule": [0.04, 0.1, 0.15, 0.17]}, {"molecules_per_nm²": 3.63, "area_per_molecule_Å²": 27.6, "molecules_in_the_cell": 1, "k_points": "7×8", "energy_of_the_equation_per_molecule_eV": {"rev-vdW-DF2": -3.96, "r²SCAN+rVV10": -3.95, "optB88-vdW": -4.75, "BEEF-vdW": -3.35}, "energy_per_area_in_rev-vdW-DF2_eV_per_nm²": -14.4, "change_of_work_function_eV": {"rev-vdW-DF2": -1.68, "r²SCAN+rVV10": -1.77, "optB88-vdW": -1.65, "BEEF-vdW": -1.61}, "work_function_of_the_clean_slab_eV": {"rev-vdW-DF2": 4.27, "r²SCAN+rVV10": 4.17, "optB88-vdW": 4.23, "BEEF-vdW": 4.29}, "tilt_of_each_tail_degrees": [51], "thickness_Å": 17.5, "gauche_bonds_within_the_cell's_tails": 0, "each_molecule's_bonds_to_the_face_Å": ["O–Al 1.92, O–Al 1.98"], "packings_relaxed_with_the_potential": 239, "DFT's_other_packings_above_it_eV_per_molecule": [0.01, 0.06]}], "between_the_densities": {"molecules_per_nm²_with_the_lowest_energy_per_molecule": {"rev-vdW-DF2": 3.63, "r²SCAN+rVV10": 3.63, "optB88-vdW": 3.63, "BEEF-vdW": 3.63}, "one_density_is_within_0.05_eV_of_the_lowest_in_every_method": true, "energy_of_each_added_molecule_eV": {"from 3.63 to 4.15 per nm²": {"rev-vdW-DF2": -3.2, "r²SCAN+rVV10": -3.5, "optB88-vdW": -4.2, "BEEF-vdW": -1.4}, "from 4.15 to 4.84 per nm²": {"rev-vdW-DF2": -3.8, "r²SCAN+rVV10": -4.1, "optB88-vdW": -4.5, "BEEF-vdW": -3.0}}, "note": "An added molecule's energy is a small difference between two layers, which magnifies their errors several times."}, "structure_of_one_layer": {"molecules_per_nm²": 4.84, "cell_Å": [[-4.23, -2.442, 0.0], [0.0, -4.885, 0.0], [0.0, 0.0, 54.0]], "atoms_Å": ["Al -2.82 -3.26 1.00 held", "Al -1.41 -4.07 3.30 held", "Al -0.04 0.02 5.73", "Al -2.82 -3.25 7.89", "Al -1.41 -0.81 1.00 held", "Al 0.00 -1.63 3.30 held", "Al -2.82 -4.93 5.70", "Al -1.42 -0.84 8.26", "Al 0.00 -3.26 1.00 held", "Al -2.82 -1.63 3.30 held", "Al -1.38 -2.43 5.71", "Al 0.01 -3.24 8.28", "O 4.06 -0.84 10.27", "P 3.10 -1.84 10.93", "O 2.98 -3.16 10.17", "O 1.62 -1.23 11.08", "C 3.61 -2.14 12.64", "C 2.66 -3.09 13.36", "C 3.16 -3.50 14.74", "C 2.19 -4.43 15.47", "C 2.68 -4.87 16.85", "C 1.71 -5.80 17.56", "C 2.19 -6.25 18.94", "C 1.21 -7.18 19.65", "C 1.68 -7.63 21.03", "C 0.70 -8.57 21.74", "C 1.18 -9.01 23.12", "C 0.21 -9.95 23.83", "C 0.69 -10.39 25.21", "C -0.28 -11.33 25.93", "C 0.21 -11.76 27.31", "C -0.76 -12.68 28.06", "C -0.26 -13.09 29.44", "C -1.23 -13.99 30.19", "H 0.91 -1.88 10.80", "H 4.63 -2.54 12.60", "H 3.66 -1.16 13.14", "H 1.66 -2.62 13.45", "H 2.51 -4.00 12.74", "H 4.15 -3.99 14.65", "H 3.33 -2.60 15.36", "H 1.21 -3.93 15.57", "H 2.01 -5.33 14.85", "H 3.66 -5.37 16.76", "H 2.86 -3.97 17.48", "H 0.72 -5.30 17.66", "H 1.53 -6.70 16.93", "H 2.36 -5.36 19.58", "H 3.17 -6.75 18.85", "H 1.03 -8.08 19.02", "H 0.23 -6.68 19.74", "H 1.86 -6.74 21.67", "H 2.67 -8.13 20.94", "H -0.28 -8.06 21.83", "H 0.53 -9.46 21.11", "H 2.16 -9.51 23.03", "H 1.36 -8.12 23.75", "H 0.03 -10.84 23.20", "H -0.78 -9.45 23.93", "H 0.87 -9.50 25.84", "H 1.67 -10.89 25.11", "H -1.27 -10.83 26.03", "H -0.46 -12.22 25.31", "H 1.19 -12.26 27.21", "H 0.40 -10.86 27.93", "H -0.95 -13.58 27.45", "H -1.74 -12.17 28.16", "H 0.71 -13.61 29.33", "H -0.05 -12.19 30.04", "H -2.20 -13.48 30.36", "H -1.45 -14.91 29.62", "H -0.84 -14.29 31.18"]}, "run_times": ["rev-vdW-DF2 relaxation of a molecule in VASP, with the learned potential PET-MAD-S choosing the steps, 3 runs (61 atoms): 573 to 789 s each on 32 vCPUs (AMD EPYC).", "single points of a molecule in VASP, in rev-vdW-DF2, optB88-vdW, BEEF-vdW (61 atoms): 480 s on 32 vCPUs (AMD EPYC).", "single points of a molecule in VASP, in r²SCAN+rVV10 (61 atoms): 666 s on 32 vCPUs (Intel Xeon).", "rev-vdW-DF2 relaxation of a molecule in VASP, with the learned potential PET-MAD-S choosing the steps (2 atoms): 160 s on 8 vCPUs (AMD EPYC).", "single points of a molecule in VASP, in rev-vdW-DF2, optB88-vdW, BEEF-vdW (2 atoms): 206 s on 8 vCPUs (AMD EPYC).", "single points of a molecule in VASP, in r²SCAN+rVV10 (2 atoms): 183 s on 8 vCPUs (AMD EPYC).", "search over packings with the learned potential PET-MAD-S and D3, 12 runs (24 to 76 atoms): 143 to 614 s each on 16 vCPUs (AMD EPYC).", "rev-vdW-DF2 relaxation in VASP, with the learned potential PET-MAD-S choosing the steps, 13 runs (72 to 148 atoms): 889 to 17,668 s each on 32 vCPUs (AMD EPYC, Intel Xeon).", "rev-vdW-DF2 relaxation in VASP, with the learned potential PET-MAD-S choosing the steps, 7 runs (12 to 28 atoms): 450 to 1,115 s each on 16 vCPUs (AMD EPYC, Intel Xeon).", "single points in VASP, in rev-vdW-DF2, optB88-vdW, BEEF-vdW, 4 runs (72 to 148 atoms): 1,224 to 2,033 s each on 32 vCPUs (AMD EPYC, Intel Xeon).", "single points in VASP, in r²SCAN+rVV10, 6 runs (12 to 148 atoms): 786 to 4,361 s each on 32 vCPUs (AMD EPYC).", "single points in VASP, in rev-vdW-DF2, with spin, 3 runs (72 to 148 atoms): 465 to 2,112 s each on 32 vCPUs (AMD EPYC).", "single points in VASP, in rev-vdW-DF2, optB88-vdW, BEEF-vdW, 4 runs (12 to 28 atoms): 571 to 1,246 s each on 16 vCPUs (AMD EPYC).", "search over packings with the learned potential PET-MAD-S and D3, 6 runs (52 to 148 atoms): 304 to 3,055 s each on 32 vCPUs (AMD EPYC, Intel Xeon)."]}